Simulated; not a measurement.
{"material": "amorphous Ge₃₈S₅₃.₃Te₈.₇", "family": "chalcogenide glasses", "design": {"Ge": 38, "As": 0, "Sb": 0, "Si": 0, "Ga": 0, "chalcogens": {"S": 86, "Te": 14}}, "nominal_atomic_percent": {"Ge": 38, "S": 53.32, "Te": 8.68}, "method": "One small cell of this glass, which a learned potential quenched from the melt. r²SCAN-D3 in the DFT code relaxed the atoms without spin, in a cell whose volume the potential had set, and HSE06 was run on the result. A gap lies between a cell's highest filled and lowest empty levels at Γ. The gap without tail states leaves about four orbitals per hundred atoms out of each band. The formation energy is from the elements' crystals, with no correction. The quench is many orders of magnitude faster than any real melt's, and the glass has no hydrogen or pores, so a deposited film may be denser or lighter. This composition may crystallise or unmix when it is really melted. In tests r²SCAN-D3 lowered the potential's resting cells by 20 to 75 meV/atom, so the potential's structures are approximate.", "check_against_measurements": "None of these values has been checked against measurements.", "atoms_in_the_cell": {"Ge": 30, "S": 42, "Te": 7}, "shows_crystalline_order": false, "formation_energy_ev_per_atom": -0.215, "r2scan_gap_ev": 0.829, "r2scan_gap_without_tail_states_ev": 1.669, "hse06_gap_ev": 1.249, "hse06_gap_without_tail_states_ev": 2.196, "relaxation": {"converged": true, "steps": 11, "energy_change_ev": -1.768, "largest_force_left_ev_per_angstrom": 0.041}, "structure_from_the_learned_potential": {"cubic_cell_side_angstrom": 13.027, "positions_angstrom": {"Ge": [[6.097, 1.39, 0.912], [5.949, 5.701, 7.074], [4.074, 11.87, 12.574], [6.061, 7.379, 10.788], [4.281, 0.284, 6.581], [11.222, 4.651, 12.956], [8.912, 2.132, 0.107], [10.995, 10.511, 5.499], [7.778, 12.232, 6.161], [9.467, 4.414, 6.662], [12.737, 6.032, 10.055], [0.917, 12.72, 6.104], [2.314, 6.816, 6.337], [3.819, 2.315, 8.385], [3.154, 5.816, 9.837], [10.575, 7.881, 12.191], [2.714, 0.562, 11.278], [9.124, 12.55, 2.75], [10.966, 12.925, 11.004], [1.158, 3.13, 4.48], [9.017, 10.553, 12.511], [5.812, 8.661, 2.803], [6.766, 2.534, 6.283], [8.973, 7.777, 4.219], [11.919, 7.142, 5.901], [2.783, 2.821, 1.337], [4.52, 9.372, 10.637], [3.675, 6.165, 3.105], [0.656, 0.2, 9.601], [10.984, 5.032, 3.362]], "S": [[11.693, 3.539, 1.817], [3.816, 7.167, 8.159], [12.885, 11.83, 11.259], [12.552, 6.594, 3.834], [5.664, 6.38, 2.167], [7.873, 11.444, 1.105], [12.551, 9.194, 6.474], [5.918, 3.472, 8.199], [7.312, 11.886, 4.054], [9.704, 7.023, 6.243], [0.794, 11.604, 8.02], [4.785, 12.73, 1.533], [10.785, 3.535, 4.97], [10.252, 9.518, 3.593], [4.929, 3.286, 0.95], [12.107, 12.343, 4.806], [9.157, 11.657, 10.571], [1.005, 1.87, 6.54], [11.563, 1.113, 9.248], [2.27, 3.899, 9.158], [12.301, 4.076, 11.081], [4.503, 1.571, 10.409], [11.896, 6.7, 0.487], [7.976, 1.865, 2.196], [8.566, 1.268, 6.641], [11.058, 7.539, 10.036], [4.83, 5.541, 11.277], [7.472, 4.416, 5.291], [5.264, 1.58, 4.974], [9.363, 10.854, 7.005], [10.836, 1.02, 12.967], [2.346, 1.608, 3.142], [5.898, 11.87, 7.329], [6.93, 8.28, 4.846], [7.203, 1.286, 11.998], [1.618, 1.967, 12.662], [9.037, 4.322, 12.608], [5.776, 11.223, 11.218], [2.874, 11.987, 5.315], [9.109, 6.107, 2.72], [11.09, 9.914, 12.99], [1.549, 6.952, 10.925]], "Te": [[7.652, 6.907, 8.858], [3.541, 4.593, 5.253], [1.851, 5.242, 1.518], [7.934, 8.008, 12.652], [13.025, 5.385, 7.495], [3.185, 9.462, 12.922], [3.236, 8.555, 4.003]]}}, "structure_relaxed_by_dft": {"cubic_cell_side_angstrom": 13.027, "positions_angstrom": {"Ge": [[5.972, 1.372, 0.857], [6.03, 6.592, 6.396], [3.884, 11.774, 12.583], [5.795, 7.573, 10.408], [4.521, 0.415, 6.581], [11.118, 4.576, 12.905], [8.819, 2.008, 0.114], [11.169, 10.53, 5.683], [7.91, 12.371, 6.183], [9.469, 4.643, 6.695], [12.691, 6.004, 10.06], [1.141, 12.771, 6.304], [2.247, 6.891, 6.188], [4.194, 2.166, 8.457], [3.24, 5.599, 9.567], [10.482, 7.89, 12.103], [2.553, 0.573, 11.399], [8.995, 12.388, 2.751], [10.939, 12.683, 11.137], [1.133, 3.179, 4.421], [8.795, 10.483, 12.586], [5.794, 8.533, 2.693], [6.88, 2.681, 6.249], [9.127, 7.885, 4.297], [12.089, 7.126, 6.04], [2.686, 2.835, 1.347], [3.971, 9.446, 10.575], [3.692, 6.101, 3.123], [0.635, 12.843, 9.965], [11.067, 5.132, 3.394]], "S": [[11.675, 3.602, 1.823], [3.64, 7.198, 8.035], [12.749, 11.435, 11.463], [12.69, 6.636, 3.944], [5.702, 6.234, 2.258], [7.636, 11.309, 1.179], [12.644, 9.163, 6.724], [6.129, 3.271, 8.264], [7.241, 11.841, 4.175], [9.831, 7.076, 6.292], [1.386, 11.65, 8.237], [4.638, 12.744, 1.471], [10.819, 3.707, 5.027], [10.455, 9.624, 3.744], [4.845, 3.267, 0.916], [12.407, 12.243, 4.95], [9.056, 11.585, 10.644], [1.054, 1.901, 6.518], [11.744, 0.887, 9.448], [2.504, 3.685, 8.64], [11.989, 4.04, 10.927], [4.432, 1.373, 10.493], [11.761, 6.642, 0.359], [7.854, 1.728, 2.165], [8.736, 1.422, 6.424], [11.191, 7.682, 9.997], [4.983, 5.447, 10.896], [7.484, 4.606, 5.295], [5.364, 1.713, 4.968], [9.494, 10.993, 7.103], [10.747, 0.88, 0.028], [2.289, 1.623, 3.141], [6.116, 12.13, 7.526], [7.056, 8.37, 4.843], [7.122, 1.267, 11.954], [1.473, 2.071, 12.652], [8.933, 4.198, 12.635], [5.451, 11.173, 11.13], [3.111, 12.139, 5.409], [9.215, 6.263, 2.776], [10.819, 9.786, 0.196], [1.644, 6.534, 10.895]], "Te": [[7.503, 7.476, 8.479], [3.447, 4.615, 5.277], [1.941, 5.329, 1.386], [7.826, 7.991, 12.432], [12.835, 5.169, 7.58], [2.891, 9.47, 0.068], [3.362, 8.521, 4.087]]}}, "run_times": ["a learned potential's quench at 0.5 K/ps in LAMMPS, 4 melts to a run, 4 runs (399 to 401 atoms): 5,329 to 8,900 s each on 4 vCPUs (AMD EPYC, Intel Xeon).", "a learned potential's quench of 6 small cells in LAMMPS (79 atoms): 324 s on 4 vCPUs (AMD EPYC).", "r²SCAN-D3 relaxation, 6 runs (79 to 82 atoms): 96 to 265 s each on 16 vCPUs (AMD EPYC, Intel Xeon).", "r²SCAN-D3 single point, 6 runs (79 to 82 atoms): 7 to 12 s each on 16 vCPUs (AMD EPYC).", "HSE06 single point, 6 runs (79 to 82 atoms): 16 to 31 s each on 16 vCPUs (AMD EPYC)."]}